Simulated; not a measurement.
{"property": "energy of slip along a plane", "host": "BAs", "host_structure": "zinc-blende", "slip": "slip by 1/2[1 -1 0] on (1 1 1), in the glide set", "series": ["The slip by 1/2[1 -1 0] on (1 1 1), in the glide set in zinc-blende crystals", "Slip in zinc-blende BAs"], "definition": "It's the generalised stacking-fault energy: the excess over the perfect crystal, for each unit of area, as the crystal above a plane slips on that below. Its highest value is the unstable fault energy, and isn't a dislocation's Peierls barrier. On the straight path the atoms and the cell relax only along the normal. Its second half mirrors its first. On the free path they also relax sideways, at right angles to the vector. No atom relaxes along the vector, and the plane keeps its smallest cell, so a lower route may exist.", "method": "r²SCAN, with plane waves and PAW, in a leaning periodic cell of 16 atoms with no vacuum, and one slip plane in its 22 Å. The learned potential PET-MAD mapped 143 shifts, up to 1.2 Å to either side of the straight path. Its lowest route gave the free path's starts. The plane waves faded out smoothly about a cutoff of 390 eV, with Gaussian smearing of 0.05 eV, and energies are taken to zero width. It was relaxed on 8×8×1 k-points, and its energy is on 14×14×1. The DFT code's search for lower electronic states ran on each final structure, and included magnetic ones. HSE06, PBEsol and LDA repeated the highest points as single points on r²SCAN's structures, at 300, 300 and 300 eV. The structures were scaled by 0.997 for PBEsol and 0.989 for LDA, which brings the pure host to that functional's own volume. HSE06 took the coarser mesh, and its energies add r²SCAN's change from that to the finer one. There is no spin–orbit coupling, and no vibration or temperature. Neighbours are listed out to 2.53 Å, or to 1.22 times the nearest one's distance if that is more.", "known_errors": "The energy of slip hasn't been checked against measurements. Cells half as long again moved six curves' tops by 0.3% on average. A search on a wider grid, with about four times the points, found no lower unbroken path for any of 20 curves drawn at random.", "geometry_r2SCAN": {"vector_in_the_printed_cells_ang": [1.692, -2.93, 0.0], "its_length_ang": 3.383, "gap_between_the_atomic_planes_ang": 0.691}, "straight_path": {"highest_energy_mJ_per_m2": {"r2SCAN": 6200, "HSE06": 6566, "PBEsol": 5990, "LDA": 6183}, "agreement": "The methods agree on the sign. They span 576, or 9% of their mean size.", "its_share_of_the_vector": 0.5, "steepest_slope_r2SCAN_GPa": 71.46, "curve_r2SCAN": {"share_of_the_vector": [0.083, 0.167, 0.25, 0.333, 0.417, 0.5], "energy_mJ_per_m2": [896, 2828, 4428, 5454, 6029, 6200], "restoring_stress_GPa": [59.74, 67.39, 44.86, 28.21, 12.54, 0.0], "expansion_along_the_normal_ang": [0.05, 0.2, 0.39, 0.54, 0.65, 0.69], "gap_on_the_mesh_eV": [0.3, 0.0, 0.0, 0.0, 0.0, 0.0], "largest_moment_muB": [0.0, 0.0, 0.0, 0.0, 0.0, 0.17], "shortest_distance_across_the_plane_ang": ["As–B 1.88", "As–B 1.78", "As–B 1.76", "As–B 1.76", "As–B 1.77", "As–B 1.78"]}, "at_the_highest_point_r2SCAN": {"on_the_coarser_mesh_mJ_per_m2": 6201, "nearest_inequivalent_atoms": [{"element": "As", "height_ang": -3.48, "neighbours_ang": "3 B at 2.071, 1 B at 2.079", "bader_charge_e": -0.16, "moment_muB": 0.02}, {"element": "B", "height_ang": -2.79, "neighbours_ang": "1 As at 2.046, 3 As at 2.071", "bader_charge_e": 0.28, "moment_muB": 0.01}, {"element": "As", "height_ang": -0.74, "neighbours_ang": "1 B at 1.780, 1 B at 2.046", "bader_charge_e": -0.61, "moment_muB": 0.08}, {"element": "B", "height_ang": 0.74, "neighbours_ang": "1 As at 1.780, 1 As at 1.970", "bader_charge_e": 0.43, "moment_muB": 0.17}, {"element": "As", "height_ang": 2.71, "neighbours_ang": "1 B at 1.970, 3 B at 2.075", "bader_charge_e": -0.15, "moment_muB": 0.04}, {"element": "B", "height_ang": 3.41, "neighbours_ang": "4 As at 2.075", "bader_charge_e": 0.21, "moment_muB": 0.03}], "cell_ang": [[3.383, 0.0, 0.0], [1.692, 2.93, 0.0], [0.846, 0.488, 22.79]], "atoms_ang": ["B 1.692 0.977 0.446", "As 1.692 0.977 2.519", "B 3.383 1.953 3.209", "As 3.383 1.953 5.282", "B 5.075 2.930 5.972", "As 5.075 2.930 8.051", "B 1.692 0.977 8.740", "As 1.692 0.977 10.786", "B 0.846 0.488 12.274", "As 0.846 0.488 14.244", "B 2.537 1.465 14.944", "As 2.537 1.465 17.020", "B 4.229 2.442 17.711", "As 4.229 2.442 19.783", "B 0.846 0.488 20.474", "As 0.846 0.488 22.546"]}}, "free_path": {"highest_energy_mJ_per_m2": {"r2SCAN": 2486, "HSE06": 2614, "PBEsol": 2378, "LDA": 2448}, "agreement": "The methods agree on the sign. They span 236, or 10% of their mean size.", "its_share_of_the_vector": 0.25, "curve_r2SCAN": {"share_of_the_vector": [0.083, 0.167, 0.25, 0.333, 0.417, 0.5, 0.583, 0.667, 0.75, 0.833, 0.917], "energy_mJ_per_m2": [814, 2043, 2486, 2052, 860, 58.1, 860, 2052, 2486, 2043, 814], "restoring_stress_GPa": [49.23, 31.7, -0.5, -31.39, -48.4, 0.0, 48.4, 31.39, 0.5, -31.7, -49.23], "expansion_along_the_normal_ang": [0.05, 0.14, 0.18, 0.15, 0.08, 0.05, 0.08, 0.15, 0.18, 0.14, 0.05], "move_to_the_side_ang": [-0.08, -0.29, -0.51, -0.72, -0.91, -0.98, -0.91, -0.72, -0.51, -0.29, -0.08], "gap_on_the_mesh_eV": [0.23, 0.0, 0.0, 0.0, 0.18, 1.56, 0.18, 0.0, 0.0, 0.0, 0.23], "shortest_distance_across_the_plane_ang": ["As–B 1.92", "As–B 1.90", "As–B 1.93", "As–B 1.90", "As–B 1.92", "As–B 2.07", "As–B 1.92", "As–B 1.90", "As–B 1.93", "As–B 1.90", "As–B 1.92"]}, "at_the_highest_point_r2SCAN": {"on_the_coarser_mesh_mJ_per_m2": 2497, "nearest_inequivalent_atoms": [{"element": "As", "height_ang": -3.21, "neighbours_ang": "4 B at 2.072", "bader_charge_e": -0.19}, {"element": "B", "height_ang": -2.52, "neighbours_ang": "1 As at 2.048, 3 As at 2.072", "bader_charge_e": 0.25}, {"element": "As", "height_ang": -0.47, "neighbours_ang": "2 B at 1.934, 1 B at 2.048", "bader_charge_e": -0.4}, {"element": "B", "height_ang": 0.47, "neighbours_ang": "2 As at 1.934, 1 As at 2.023", "bader_charge_e": 0.32}, {"element": "As", "height_ang": 2.49, "neighbours_ang": "1 B at 2.023, 3 B at 2.073", "bader_charge_e": -0.2}, {"element": "B", "height_ang": 3.19, "neighbours_ang": "4 As at 2.072", "bader_charge_e": 0.22}], "cell_ang": [[3.383, 0.0, 0.0], [1.692, 2.93, 0.0], [-0.017, 0.967, 22.279]], "atoms_ang": ["B 1.710 0.987 0.316", "As 1.709 0.987 2.388", "B 3.401 1.963 3.079", "As 3.400 1.963 5.151", "B 1.709 2.940 5.842", "As 1.705 2.938 7.913", "B 1.703 0.983 8.605", "As 1.700 0.982 10.653", "B 3.391 0.981 11.591", "As 3.384 0.977 13.614", "B 1.690 1.953 14.308", "As 1.691 1.953 16.379", "B 3.383 2.930 17.070", "As 3.384 2.930 19.142", "B 3.384 0.977 19.832", "As 3.384 0.977 21.904"]}}, "perfect_crystal_r2SCAN": {"space_group": "F-43m (216)", "unstrained_cell_to_which_the_indices_refer": {"a_ang": 4.785, "b_ang": 4.785, "c_ang": 4.785, "alpha": 90.0, "beta": 90.0, "gamma": 90.0}, "bulk_modulus_at_fixed_shape_and_sites_GPa": 141, "unstrained_gap_eV": 1.38, "atoms": [{"element": "B", "neighbours_ang": "4 As at 2.072", "bader_charge_e": 0.21}, {"element": "As", "neighbours_ang": "4 B at 2.072", "bader_charge_e": -0.21}]}, "run_times": ["r²SCAN relaxation of the perfect crystal, in the DFT code (2 atoms): 7 s on 8 vCPUs (AMD EPYC).", "a search of paths of slip on the learned potential PET-MAD (10 atoms): 27 s on 16 vCPUs (AMD EPYC).", "r²SCAN single points of the perfect crystal, in the DFT code (16 atoms): 53 s on 8 vCPUs (Intel Xeon).", "r²SCAN relaxations and single points along a slip, in the DFT code, 3 runs (16 atoms): 70 to 816 s each on 16 vCPUs (Intel Xeon, Intel Xeon 6975P-C).", "HSE06 single points on r²SCAN's structures, in the DFT code (16 atoms): 743 s on 16 vCPUs (Intel Xeon).", "PBEsol search for the perfect crystal's volume, in the DFT code (2 atoms): 7 s on 8 vCPUs (AMD EPYC).", "PBEsol single points on r²SCAN's structures, in the DFT code (16 atoms): 36 s on 16 vCPUs (AMD EPYC).", "LDA search for the perfect crystal's volume, in the DFT code (2 atoms): 5 s on 8 vCPUs (Intel Xeon).", "LDA single points on r²SCAN's structures, in the DFT code (16 atoms): 43 s on 16 vCPUs (Intel Xeon 6975P-C)."]}